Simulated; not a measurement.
{"property": "nucleation of a metal on a surface: a small cluster, flat against heaped", "metal": "Sb", "atoms": 2, "substrate": "bare cubic TaN(100), distorted", "series": ["Sb clusters on bare cubic TaN(100), distorted, by the number of atoms", "Clusters of 2 atoms on bare cubic TaN(100), distorted, by the metal", "Clusters of 2 Sb atoms, by the substrate"], "slab": "The slab was cut from the bulk crystal, with 3 atomic layers. The lowest is held at the bulk's places. Its cell has 96 atoms. Real cubic TaN has vacancies. This perfect, thin slab distorts, which in r²SCAN+rVV10 lifts one top N in four and lowers the energy by about 0.17 eV for each top Ta. That pattern is this cell's, not a measured one, and another functional or an adsorbate can change it. ", "method": "Plane-wave PAW DFT, with a dipole correction, a 3×3 k-mesh and 0.15 eV of Gaussian smearing, from which the energies are extrapolated to none. PBEsol (cutoff 510 eV) chose the structures. r²SCAN+rVV10 (510 eV) and RPBE (510 eV) relaxed those again wherever they give a value, with no wider search. All are on r²SCAN+rVV10's lattice. In the DFT code each final energy had a search for lower electronic states with collinear spins, which doesn't try every magnetic order. There is no spin–orbit, zero-point or thermal term, and no vibrations were calculated. The free atom is in each method's lowest state, which needn't be the real atom's.", "search": "The learned potentials PET-MAD-S v1.6.0 and PET-OMat-S v1.0.0 (with D3) and a third one relaxed 350 random, grown and altered starts, and any that split or came within 4.3 Å of its periodic image was dropped. PBEsol at 450 eV on a 2×2 k-mesh shifted off Γ began to relax 9 of their low structures, and went on with 5, of which 2 had the full settings. A potential also chose some of the relaxations' steps, but every structure here ends on DFT's own forces (at most 0.06 eV/Å, or 0.08 in the other relaxed methods). In r²SCAN+rVV10 and RPBE the lone adatom is a lower one, at another site or spin than the one that is printed, from a separate search for its diffusion in the same cell. The clusters had no such search, so that is left out of the agreement on the binding's sign.", "definitions": "A cluster is heaped if an atom sits on top of others, or stands over 1.2 Å above one and clearly further from the slab, so an upright one counts. Any other is called flat, and can be tilted, puckered or even three-dimensional. Either may be a saddle. One under which a bond of the slab has parted counts apart, as reacted. Reactions, alloying and defects weren't searched for. But for their difference, the energies are of the lower of flat and heaped, and a positive binding is a gain.", "known_errors": "This method missed our own marks against measurements. In r²SCAN+rVV10, dimers' binding on metals had a median error of 47% (0.09 eV; always guessing the measured median gives 34%), too strong in 6 of 14, with the right sign in 10 of 11 changes over 0.1 eV. Lone atoms' binding, nearly all on metals, had a median error of 26% (0.53 eV; always guessing the measured median gives 15%), too strong in 21 of 26, with the right sign in 48 of 62 changes over 0.1 eV. Whether the flat cluster of six is the lower gave the observed wetting in 50 of 59 pairs, and wrongly said 'wets' in 9 and 'does not wet' in 0, while guessing that metals alone are wetted gets 50. No nitride, silica or passivated face was among these. A search of twice the effort from another seed, on 25 random pairs of this sort, ended over 0.1 eV lower for 8 of 129 structures and as much higher for 1 (by at most 1.2 eV, or 11% of that one's binding against free atoms). It found 6 forms that the first hadn't, and missed 3. With a denser mesh (and a metal one layer thicker) or a wider sheet, the binding per atom of 12 clusters of four against free atoms moved by at most 0.09 eV (2%). Heaped less flat moved by at most 0.11 eV (10% of its mean size), but for one case whose new search missed the lowest heap, by 2.0 eV.", "doubts": ["Some of these results are doubtful; see the notes after them."], "energies_eV": {"binding per atom, against lone adatoms": {"PBEsol": 0.23, "r²SCAN+rVV10": 0.31, "RPBE": 0.37}, "binding of the last atom, against a lone adatom": {"PBEsol": 0.47, "r²SCAN+rVV10": 0.62, "RPBE": 0.74}, "binding per atom, against free atoms": {"PBEsol": 3.48, "r²SCAN+rVV10": 3.38, "RPBE": 2.69}}, "forms_not_found": {"heaped": "Of the heaped structures that PBEsol followed, 2 became flat."}, "structures_in_PBEsol": {"surface_cell_ang": [[12.41, 0.0], [0.0, 12.41]], "flat": {"shape": "a line", "raised_atoms": 0, "distances_between_neighbours_ang": [2.85], "each_atom's_nearest_in_the_slab_ang": ["Ta 2.92, Ta 2.93, N 3.02, N 3.07", "Ta 2.92, Ta 2.93, N 3.01, N 3.07"], "heights_over_the_clean_slab's_highest_atom_but_H_ang": [2.2, 2.2], "largest_move_of_a_slab_atom_but_H_ang": 0.24, "bader_charge_e": -0.69, "atoms'_Hirshfeld_moments_muB": [0.0, 0.0], "moment_of_the_cell_muB": 0.0, "work_function_eV": 4.18, "binding_within_the_cluster_lifted_off_and_frozen_eV": 2.75, "binding_of_that_frozen_cluster_to_the_slab_eV": 4.21, "distance_to_its_periodic_image_ang": 9.6, "atoms_from_its_middle_ang": ["Sb 0.00 -1.42 0.00", "Sb 0.00 1.42 0.00"], "nearest_slab_atoms_ang": ["Ta -1.54 1.60 -2.47", "Ta -1.54 -1.60 -2.47", "Ta 1.59 1.50 -2.46", "Ta 1.59 -1.50 -2.46", "N -0.01 0.00 -2.66", "N 0.04 -3.19 -2.51", "N 0.04 3.20 -2.51"]}}, "lone_adatom": {"binding_against_the_free_atom_eV": {"PBEsol": 3.24, "r²SCAN+rVV10": 3.07, "RPBE": 2.32}, "in_PBEsol": {"each_atom's_nearest_in_the_slab_ang": ["N 2.21"], "heights_over_the_clean_slab's_highest_atom_but_H_ang": [1.79], "largest_move_of_a_slab_atom_but_H_ang": 0.2, "bader_charge_e": -0.16, "atoms'_Hirshfeld_moments_muB": [0.0], "moment_of_the_cell_muB": 0.0, "work_function_eV": 3.57}}, "free_atom's_unpaired_electrons": {"PBEsol": 3.0, "r²SCAN+rVV10": 3.0, "RPBE": 3.0}, "clean_slab_in_PBEsol": {"work_function_eV": 3.39}, "notes_on_the_results": {"doubts": ["The clean slab is magnetic in r²SCAN+rVV10, which may be an artefact, and the energies there include whatever of that magnetism the metal quenches."]}, "run_times": ["relaxations with a learned potential, and not DFT, 4 runs (97 to 98 atoms): 1 to 18 s each on one shared H100.", "search for a cluster's structures on the learned potential PET-MAD-S v1.6.0, 2 runs (97 to 98 atoms): 266 to 401 s each on 8 vCPUs (AMD EPYC).", "search for a cluster's structures on the learned potential PET-OMat-S v1.0.0, 2 runs (97 to 98 atoms): 114 to 384 s each on 8 vCPUs (AMD EPYC, Intel Xeon).", "PBEsol points of a first look at a cluster, in the DFT code, 6 runs (97 to 98 atoms): 147 to 367 s each on 8 vCPUs (AMD EPYC, AMD EPYC 9755, Intel Xeon).", "PBEsol points of a first look at a cluster (first steps chosen on PET-OMat-S v1.0.0, corrected to them), in the DFT code, 5 runs (97 to 98 atoms): 137 to 679 s each on 8 vCPUs (AMD EPYC, AMD EPYC 9755, Intel Xeon).", "PBEsol points of a first look at a cluster (first steps chosen on PET-MAD-S v1.6.0, corrected to them), in the DFT code, 4 runs (97 to 98 atoms): 120 to 293 s each on 8 vCPUs (AMD EPYC, AMD EPYC 9755).", "PBEsol points that relax a cluster (first steps chosen on PET-OMat-S v1.0.0, corrected to them), in the DFT code, 3 runs (97 to 98 atoms): 98 to 443 s each on 8 vCPUs (AMD EPYC, Intel Xeon).", "PBEsol points that relax a cluster, in the DFT code (98 atoms): 251 s on 8 vCPUs (AMD EPYC 9755).", "PBEsol points that relax a cluster (first steps chosen on PET-MAD-S v1.6.0, corrected to them), in the DFT code, 3 runs (97 to 98 atoms): 250 to 1,261 s each on 8 vCPUs (AMD EPYC, AMD EPYC 9755, Intel Xeon).", "PBEsol points that relax a cluster, with the search for lower states (first steps chosen on PET-OMat-S v1.0.0, corrected to them), in the DFT code (98 atoms): 910 s on 32 vCPUs (Intel Xeon).", "PBEsol points that relax a cluster, with the search for lower states, in the DFT code (98 atoms): 914 s on 32 vCPUs (AMD EPYC 9755).", "r²SCAN+rVV10 points that relax a cluster, with the search for lower states (first steps chosen on PET-OMat-S v1.0.0, corrected to them), in the DFT code (98 atoms): 4,472 s on 32 vCPUs (AMD EPYC 9755).", "RPBE points that relax a cluster, with the search for lower states (first steps chosen on PET-OMat-S v1.0.0, corrected to them), in the DFT code (98 atoms): 3,106 s on 32 vCPUs (Intel Xeon).", "PBEsol single points of a cluster lifted off its slab, with the search for lower states, in the DFT code (2 atoms): 22 s on 8 vCPUs (AMD EPYC 9755).", "r²SCAN+rVV10 relaxation of a clean slab (96 atoms): 7,899 s on 16 vCPUs (AMD EPYC).", "PBEsol relaxation of a clean slab, 2 runs (96 atoms): 656 to 846 s each on 16 vCPUs (AMD EPYC).", "test of whether clusters break a slab's bonds, on the learned potential PET-MAD-S v1.6.0 (100 atoms): 102 s on 4 vCPUs (Intel Xeon).", "test of whether clusters break a slab's bonds, on the learned potential PET-OMat-S v1.0.0 (100 atoms): 90 s on 4 vCPUs (Intel Xeon).", "drawing of a cluster's random starts, 14 runs (97 to 102 atoms): 2 to 4 s each on 4 vCPUs (AMD EPYC, Intel Xeon).", "PBEsol points that relax a cluster, with the search for lower states (first steps chosen on PET-MAD-S v1.6.0, corrected to them), in the DFT code (97 atoms): 1,441 s on 32 vCPUs (AMD EPYC 9755).", "r²SCAN+rVV10 points that relax a cluster, with the search for lower states (first steps chosen on PET-MAD-S v1.6.0, corrected to them), in the DFT code (97 atoms): 3,000 s on 32 vCPUs (AMD EPYC).", "RPBE relaxation of a clean slab, 2 runs (96 atoms): 694 to 1,090 s each on 16 vCPUs (AMD EPYC).", "RPBE points that relax a cluster, with the search for lower states (first steps chosen on PET-MAD-S v1.6.0, corrected to them), in the DFT code (97 atoms): 1,560 s on 32 vCPUs (Intel Xeon).", "PBEsol single point of a clean slab, with the search for lower states, in the DFT code (96 atoms): 674 s on 16 vCPUs (AMD EPYC).", "PBEsol states of a free atom in the DFT code (1 atoms): 46 s on 8 vCPUs (Intel Xeon).", "r²SCAN+rVV10 single point of a clean slab, with the search for lower states, in the DFT code (96 atoms): 1,190 s on 32 vCPUs (AMD EPYC).", "r²SCAN+rVV10 states of a free atom in the DFT code (1 atoms): 122 s on 8 vCPUs (AMD EPYC).", "RPBE single point of a clean slab, with the search for lower states, in the DFT code (96 atoms): 895 s on 16 vCPUs (AMD EPYC).", "RPBE states of a free atom in the DFT code (1 atoms): 24 s on 8 vCPUs (Intel Xeon)."]}